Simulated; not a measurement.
{"material": "P4₂/nmc ZrO₂(101) on R-3m GeSb₂Te₄(0001)", "family": "junctions of semiconductors and insulators", "design": {"substrate": "GeSb2Te4", "film": "ZrO2 P4_2/nmc", "fit": 1}, "method": "One abrupt interface between two stoichiometric slabs in vacuum, at 0 K, with the film strained to the substrate. Indices are on the axes of each space group's standard setting. Each crystal was relaxed beforehand in r²SCAN+rVV10 in VASP. The learned potential PET-MAD ranked its faces and endings, and with D3 chose the arrangement, and but for magnetic metals and some other magnets set the film's thinning and inner displacements and each slab's far face, which DFT holds as they are. r²SCAN+rVV10 in our DFT code (PAW, 480 eV, dipole correction) relaxed up to 6 Å on each side of the interface, and the same atoms of each slab alone, for up to three pairs of endings. The values are those of the pair with the highest work of separation less the cost of its two cuts, which is the potential's less what the bare slabs gain in DFT. Band edges are those of the unstrained bulk crystals in HSE06, plus any spin–orbit shift, lined up by the atoms' potentials in each slab's middle, and followed to the interface along any field there. The spin–orbit shifts of GeSb₂Te₄ are HSE06's own, on that build. They're how far the whole zone's edges move, against the mean potential, when the coupling is turned on. The spin–orbit shifts of ZrO₂ are from r²SCAN in VASP.", "check_against_measurements": {"summary": "The valence offsets were compared with published measurements on 103 pairs, whatever face was measured, and the conduction offsets on 40, many of them derived from measured gaps. They were 0.91 and 0.93 eV off (root mean square). Half of the valence offsets were within 0.38 eV, but 19 missed by over 1 eV, and the worst by 3.9 eV. Sorted afterwards, those with a face that is said to be made neutral by a partly filled plane, or with a warning of a field, did no better than predicting no change, and those with a gap of over 6 eV were about 1.2 eV off. The work and the dipole are unchecked. About a fifth of the library was added after this comparison: most of its magnets, ordered alloys and semimetals, every crystal of over 24 atoms, and those with Pr, Nd or a noble gas.", "properties": {"valence offset": {"bar": "missed, with a mean error in a change of 0.92 eV, against a bar of 0.35 and 1.76 for predicting no change", "least_change_taken_as_resolved": "0.95 eV"}, "conduction offset": {"bar": "missed, with a mean error in a change of 0.70 eV, against a bar of 0.35 and 1.42 for predicting no change", "least_change_taken_as_resolved": "0.95 eV"}}}, "known_limit": "Our DFT code often warns that a k-mesh, which is shifted off Γ, lacks the crystal's symmetry. For 107 bulk crystals with that warning, the HSE06 gaps were within 0.1 eV of VASP's. Its effect on the slabs is untested.", "warnings": ["GeSb₂Te₄ is a small ordered cell, which stands for a crystal whose mixed atoms are usually disordered. Its gap and band edges may differ from a random one's by a few tenths of an eV.", "Nothing tests how far the two crystals would react in time, or whether this interface could be grown. Other faces, endings or oxygen contents can give very different values."], "caution": "Some of these results are doubtful; see the notes after them.", "substrate": {"formula": "GeSb2Te4", "space_group": "R-3m", "lattice_lengths_A": [4.26, 4.26, 41.25], "face": "(0001)", "cells_in_the_ending": 1, "outer_planes_before_relaxing": "Te, Sb at 1.7 Å", "on_the_relaxed_bare_face": "each element's outermost atom lies at a depth of 0.0 Å for Te, 1.7 Å for Sb and 5.4 Å for Ge", "hse06_gap_eV": 0.12, "r2scan_rvv10_gap_without_spin_orbit_coupling_eV": 0.31, "spin_orbit_coupling_included": true, "bare_ionisation_energy_eV": 4.57, "bare_electron_affinity_eV": 4.44}, "film": {"formula": "ZrO2", "space_group": "P4_2/nmc", "lattice_lengths_A": [3.596, 3.596, 5.201], "face": "(101)", "cells_in_the_ending": 1, "outer_planes_before_relaxing": "O₂, Zr₂ at 0.9 Å, O₂ at 1.6 Å, O₂ at 3.1 Å", "on_the_relaxed_bare_face": "each element's outermost atom lies at a depth of 0.0 Å for O and 0.8 Å for Zr", "note": "The lattice lengths are the unstrained crystal's, and the bare levels the strained film's.", "hse06_gap_eV": 5.69, "r2scan_rvv10_gap_without_spin_orbit_coupling_eV": 4.58, "spin_orbit_coupling_included": true, "bare_ionisation_energy_eV": 8.14, "bare_electron_affinity_eV": 2.44}, "fit": "2 cells of ZrO₂(101) on 3 of GeSb₂Te₄(0001), with [1-1-1] along [10-10], in 47.1 Å² and 126 atoms; the film is strained by +2.6% and +1.1% in the plane and −1.6% along its normal", "values": {"valence_offset_eV": -3.43, "conduction_offset_eV": 2.13, "work_of_separation_J_per_m2": 0.37, "shortest_distance_across_A": 2.97, "interface_dipole_eV": 0.13, "alignment": "straddling (type I), with the lower conduction edge in GeSb₂Te₄ and the higher valence edge in GeSb₂Te₄"}, "standard_errors": {}, "definitions": {"valence_offset_eV": "The film's valence edge less the substrate's.", "conduction_offset_eV": "The film's conduction edge less the substrate's.", "work_of_separation_J_per_m2": "The energy to part the interface into two relaxed slabs, with the film still strained.", "shortest_distance_across_A": "The shortest distance between an atom of the substrate and one of the film.", "interface_dipole_eV": "How far joining raises the film's levels against the substrate's, from where a common vacuum level puts them."}, "search": ["the learned potential PET-MAD, with D3's dispersion, relaxed 32 placings, and has a work of separation of 0.37 J/m² for this one", "GeSb₂Te₄ ends, before relaxing and in one cell of its face, in Te, Sb at 1.7 Å", "ZrO₂ ends, before relaxing and in one cell of its face, in O₂, Zr₂ at 0.9 Å, O₂ at 1.6 Å, O₂ at 3.1 Å"], "other_endings": [], "bonding": "shortest distance across 2.97 Å (O–Te, the film's atom first); contacts within 1.17 times their covalent radii and 0.7 Å of both atoms' shortest: Zr–Te 2.1 per nm² at 3.48 Å", "structure": {"cell_A": [[0.0, 7.378, 0.0], [-6.39, -3.689, 0.0], [0.0, 0.0, 60.48]], "symbols": "Te Sb Te Ge Te Sb Te Te Sb Te Ge Te Sb Te Te Sb Te Ge Te Sb Te Te Sb Te Ge Te Sb Te Te Sb Te Ge Te Sb Te Te Sb Te Ge Te Sb Te O O Zr Zr O O O O Zr Zr O O O O Zr Zr O O O O Zr Zr O O O O Zr Zr O O O O Zr Zr O O O O Zr Zr O O O O Zr Zr O O O O Zr Zr O O O O Zr Zr O O O O Zr Zr O O O O Zr Zr O O O O Zr Zr O O O O Zr Zr O O", "substrate_atoms": 42, "positions_from_the_learned_potential_A": [[-4.26, 2.46, 7.16], [-2.12, 1.23, 8.86], [-4.26, 0.0, 10.87], [-4.26, 2.46, 12.53], [-2.13, 1.23, 14.22], [-2.13, 3.69, 16.22], [-4.26, 2.46, 17.92], [-2.13, 1.23, 20.88], [-4.26, 0.0, 22.58], [-4.26, 2.46, 24.59], [-2.13, 1.23, 26.28], [-2.13, 3.76, 27.91], [-4.26, 2.41, 29.97], [-2.19, 1.32, 31.67], [-6.39, -1.23, 7.16], [-4.25, 4.92, 8.86], [-6.39, -3.69, 10.87], [-6.39, -1.23, 12.53], [-4.26, 4.92, 14.22], [-4.26, -0.0, 16.22], [-6.39, -1.23, 17.92], [-4.26, -2.46, 20.88], [-6.39, -3.69, 22.58], [-6.39, -1.23, 24.59], [-4.26, -2.46, 26.28], [-4.23, -0.05, 27.94], [-0.01, 2.46, 29.95], [-4.32, 4.86, 31.55], [-2.13, 6.15, 7.16], [-6.38, 1.23, 8.86], [-2.13, 3.69, 10.87], [-2.13, 6.15, 12.53], [-0.0, 4.92, 14.22], [-0.0, 7.38, 16.22], [-2.13, 6.15, 17.92], [-0.0, 4.92, 20.88], [-2.13, 3.69, 22.58], [-2.13, -1.23, 24.59], [-0.0, 4.92, 26.28], [-0.03, 0.01, 27.92], [-2.12, 6.14, 29.92], [-6.28, 1.2, 31.66], [-3.12, 3.64, 53.32], [-3.02, 0.48, 53.0], [-1.73, 5.97, 52.32], [-5.14, 0.38, 52.46], [-3.8, -1.69, 51.78], [-4.36, 2.31, 51.49], [-5.16, 0.09, 50.43], [-1.97, 6.19, 50.09], [-4.02, 2.29, 49.48], [-3.97, -1.36, 49.56], [-2.87, 3.93, 48.95], [-3.25, 0.58, 48.63], [-4.01, -1.58, 47.5], [-4.25, 2.54, 47.19], [-3.06, 0.48, 46.58], [-3.07, 4.18, 46.64], [-5.08, 0.28, 46.05], [-2.12, -1.14, 45.73], [-2.97, 4.01, 44.58], [-3.22, 0.75, 44.28], [-2.03, 6.06, 43.67], [-5.23, 0.54, 43.73], [-4.05, -1.51, 43.14], [-1.09, 4.44, 42.82], [-5.14, 0.37, 41.67], [-2.18, -1.04, 41.36], [-4.19, 2.43, 40.76], [-4.2, -1.25, 40.82], [-3.02, 4.08, 40.23], [-3.25, 0.81, 39.9], [-4.25, -1.52, 38.76], [-1.06, 4.53, 38.47], [-3.03, 0.74, 37.85], [-3.06, 4.39, 38.01], [-5.03, 0.43, 37.23], [-2.25, -1.0, 37.12], [-3.25, 4.28, 36.0], [-3.07, 0.9, 35.58], [-2.06, -1.13, 35.01], [-5.07, 0.73, 35.12], [-4.21, -1.14, 34.45], [-1.81, 4.52, 33.94], [-6.31, 1.8, 53.32], [-6.22, -1.36, 53.0], [-4.92, 4.12, 52.32], [-1.94, 2.23, 52.46], [-0.6, 0.15, 51.78], [-1.17, 4.16, 51.49], [-1.96, 1.94, 50.43], [-5.17, 4.34, 50.09], [-0.83, 4.14, 49.48], [-0.78, 0.48, 49.56], [-6.07, 2.09, 48.95], [-0.05, 2.43, 48.63], [-0.81, 0.26, 47.5], [-1.05, 4.38, 47.19], [-6.26, -1.37, 46.58], [-6.26, 2.33, 46.64], [-1.89, 2.13, 46.05], [-5.32, -2.99, 45.73], [-6.17, 2.16, 44.58], [-0.02, 2.59, 44.28], [-5.22, 4.22, 43.67], [-2.03, 2.39, 43.73], [-0.85, 0.34, 43.14], [-4.29, 2.6, 42.82], [-1.94, 2.22, 41.67], [-5.38, -2.89, 41.36], [-1.0, 4.28, 40.76], [-1.0, 0.6, 40.82], [-6.21, 2.24, 40.23], [-0.06, 2.66, 39.9], [-0.94, 0.47, 38.76], [-4.35, 2.73, 38.42], [-6.3, -1.16, 37.83], [-6.35, 2.55, 37.89], [-1.98, 2.43, 37.32], [-5.72, -2.92, 36.87], [-0.13, 5.71, 35.89], [-0.18, 2.87, 35.49], [-5.31, -2.92, 34.9], [-2.21, 2.84, 35.05], [-0.79, 0.32, 34.24], [-4.41, 2.66, 34.32]], "relaxed_positions_A": [[-4.26, 2.46, 7.16], [-2.12, 1.23, 8.86], [-4.26, 0.0, 10.87], [-4.26, 2.46, 12.53], [-2.13, 1.23, 14.22], [-2.13, 3.69, 16.22], [-4.26, 2.46, 17.92], [-2.13, 1.23, 20.88], [-4.26, 0.0, 22.58], [-4.26, 2.46, 24.59], [-2.13, 1.23, 26.28], [-2.12, 3.74, 27.94], [-4.27, 2.42, 30.01], [-2.18, 1.3, 31.69], [-6.39, -1.23, 7.16], [-4.25, 4.92, 8.86], [-6.39, -3.69, 10.87], [-6.39, -1.23, 12.53], [-4.26, 4.92, 14.22], [-4.26, 0.0, 16.22], [-6.39, -1.23, 17.92], [-4.26, -2.46, 20.88], [-6.39, -3.69, 22.58], [-6.39, -1.23, 24.59], [-4.26, -2.46, 26.28], [-4.24, -0.04, 27.97], [0.0, 2.46, 30.0], [-4.31, 4.86, 31.61], [-2.13, 6.15, 7.16], [-6.38, 1.23, 8.86], [-2.13, 3.69, 10.87], [-2.13, 6.15, 12.53], [0.0, 4.92, 14.22], [0.0, 7.38, 16.22], [-2.13, 6.15, 17.92], [0.0, 4.92, 20.88], [-2.13, 3.69, 22.58], [-2.13, -1.23, 24.59], [0.0, 4.92, 26.28], [-0.04, 0.0, 27.95], [-2.13, 6.14, 29.89], [-6.29, 1.21, 31.7], [-3.12, 3.64, 53.34], [-3.02, 0.48, 53.02], [-1.73, 5.97, 52.33], [-5.13, 0.38, 52.48], [-3.8, -1.69, 51.8], [-4.36, 2.31, 51.51], [-5.16, 0.09, 50.44], [-1.97, 6.19, 50.11], [-4.02, 2.3, 49.49], [-3.97, -1.36, 49.58], [-2.87, 3.93, 48.97], [-3.25, 0.58, 48.65], [-4.01, -1.58, 47.51], [-4.25, 2.54, 47.2], [-3.06, 0.48, 46.6], [-3.07, 4.18, 46.66], [-5.08, 0.28, 46.07], [-2.12, -1.14, 45.74], [-2.97, 4.01, 44.6], [-3.21, 0.75, 44.29], [-2.03, 6.07, 43.69], [-5.23, 0.54, 43.75], [-4.05, -1.51, 43.15], [-1.09, 4.45, 42.83], [-5.13, 0.37, 41.69], [-2.18, -1.04, 41.38], [-4.19, 2.43, 40.77], [-4.19, -1.25, 40.84], [-3.02, 4.08, 40.24], [-3.25, 0.81, 39.92], [-4.24, -1.5, 38.78], [-1.07, 4.53, 38.5], [-3.03, 0.74, 37.86], [-3.08, 4.38, 38.02], [-5.04, 0.44, 37.26], [-2.23, -0.99, 37.14], [-3.21, 4.3, 36.0], [-3.08, 0.9, 35.61], [-2.07, -1.15, 35.03], [-5.07, 0.73, 35.13], [-4.21, -1.14, 34.47], [-1.79, 4.51, 33.96], [-6.31, 1.8, 53.34], [-6.22, -1.36, 53.02], [-4.92, 4.12, 52.33], [-1.94, 2.23, 52.48], [-0.6, 0.15, 51.8], [-1.17, 4.16, 51.51], [-1.96, 1.94, 50.44], [-5.16, 4.34, 50.11], [-0.83, 4.14, 49.49], [-0.78, 0.48, 49.58], [-6.06, 2.09, 48.97], [-0.05, 2.43, 48.65], [-0.81, 0.26, 47.51], [-1.05, 4.38, 47.2], [-6.26, -1.37, 46.6], [-6.26, 2.33, 46.66], [-1.89, 2.13, 46.07], [-5.32, -2.99, 45.74], [-6.17, 2.16, 44.6], [-0.02, 2.59, 44.29], [-5.22, 4.22, 43.69], [-2.03, 2.39, 43.75], [-0.85, 0.34, 43.15], [-4.28, 2.6, 42.83], [-1.94, 2.22, 41.69], [-5.38, -2.89, 41.38], [-1.0, 4.28, 40.77], [-1.0, 0.6, 40.84], [-6.21, 2.24, 40.24], [-0.06, 2.66, 39.92], [-0.93, 0.48, 38.78], [-4.35, 2.73, 38.45], [-6.3, -1.17, 37.84], [-6.36, 2.54, 37.9], [-1.98, 2.43, 37.34], [-5.68, -2.92, 36.9], [-0.14, 5.71, 35.91], [-0.17, 2.86, 35.51], [-5.32, -2.91, 34.91], [-2.2, 2.83, 35.06], [-0.8, 0.34, 34.3], [-4.42, 2.67, 34.36]], "largest_force_eV_per_A": 0.009}, "notes_on_the_results": {"warnings": ["Spin–orbit coupling may close or invert GeSb₂Te₄'s gap, so its edges may be out by a few tenths of an eV.", "The slab of ZrO₂ carries a field, by which its levels are put 0.14 eV lower at the interface than in its middle. The values are less sure for that.", "The comparison with measurements had no search of the whole zone, and took every spin–orbit shift from r²SCAN, so it doesn't test how the edges of GeSb₂Te₄ are found here."]}, "run_times": ["structure search with the learned potential PET-MAD and D3 (126 atoms): 211 s on 16 vCPUs (Intel Xeon).", "r²SCAN+rVV10 potentials and edges of a bulk crystal in our DFT code, 2 runs (6 to 7 atoms): 4 to 18 s each on 16 vCPUs (AMD EPYC, Intel Xeon).", "HSE06 band edges of a bulk crystal in our DFT code, 2 runs (6 to 7 atoms): 6 to 31 s each on 16 vCPUs (AMD EPYC).", "r²SCAN+rVV10 relaxation of a slab in our DFT code, 3 runs (42 to 126 atoms): 52 to 1,877 s each on 16 vCPUs (AMD EPYC, Intel Xeon).", "r²SCAN+rVV10 single point of a slab in our DFT code, 3 runs (42 to 126 atoms): 41 to 272 s each on 16 vCPUs (AMD EPYC).", "HSE06 band edges of GeSb₂Te₄, at listed points and over the zone, in our DFT code (7 atoms): 35 s on 16 vCPUs (Intel Xeon).", "HSE06 band edges of GeSb₂Te₄ over the zone, without and with spin–orbit coupling, each started from r²SCAN, in our DFT code (7 atoms): 131 s on 16 vCPUs (Intel Xeon).", "HSE06 band edges of ZrO₂, at listed points and over the zone, in our DFT code (6 atoms): 6 s on 16 vCPUs (Intel Xeon)."]}